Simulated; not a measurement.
{"material": "Pa-3 RuTe₂(100) on P6₃mc BeO(11-20)", "family": "junctions of semiconductors and insulators", "design": {"substrate": "BeO", "film": "RuTe2", "fit": 1}, "method": "One abrupt interface between two stoichiometric slabs in vacuum, at 0 K, with the film strained to the substrate. Indices are on the axes of each space group's standard setting. Each crystal was relaxed beforehand in r²SCAN+rVV10 in VASP. The learned potential PET-MAD ranked its faces and endings, and with D3 chose the arrangement, and but for magnetic metals and some other magnets set the film's thinning and inner displacements and each slab's far face, which DFT holds as they are. r²SCAN+rVV10 in our DFT code (PAW, 480 eV, dipole correction) relaxed up to 6 Å on each side of the interface, and the same atoms of each slab alone, for up to three pairs of endings. The values are those of the pair with the highest work of separation less the cost of its two cuts, which is the potential's less what the bare slabs gain in DFT. Band edges are those of the unstrained bulk crystals in HSE06, plus any spin–orbit shift from r²SCAN in VASP, lined up by the atoms' potentials in each slab's middle, and followed to the interface along any field there.", "check_against_measurements": {"summary": "The valence offsets were compared with published measurements on 103 pairs, whatever face was measured, and the conduction offsets on 40, many of them derived from measured gaps. They were 0.91 and 0.93 eV off (root mean square). Half of the valence offsets were within 0.38 eV, but 19 missed by over 1 eV, and the worst by 3.9 eV. Sorted afterwards, those with a face that is said to be made neutral by a partly filled plane, or with a warning of a field, did no better than predicting no change, and those with a gap of over 6 eV were about 1.2 eV off. The work and the dipole are unchecked. About a fifth of the library was added after this comparison: most of its magnets, ordered alloys and semimetals, every crystal of over 24 atoms, and those with Pr, Nd or a noble gas.", "properties": {"valence offset": {"bar": "missed, with a mean error in a change of 0.92 eV, against a bar of 0.35 and 1.76 for predicting no change", "least_change_taken_as_resolved": "0.95 eV"}, "conduction offset": {"bar": "missed, with a mean error in a change of 0.70 eV, against a bar of 0.35 and 1.42 for predicting no change", "least_change_taken_as_resolved": "0.95 eV"}}}, "warnings": ["Nothing tests how far the two crystals would react in time, or whether this interface could be grown. Other faces, endings or oxygen contents can give very different values."], "substrate": {"formula": "BeO", "space_group": "P6_3mc", "lattice_lengths_A": [2.689, 2.689, 4.366], "face": "(11-20)", "cells_in_the_ending": 1, "outer_planes_before_relaxing": "Be₂O₂, Be₂O₂ at 1.3 Å, Be₂O₂ at 2.7 Å", "on_the_relaxed_bare_face": "each element's outermost atom lies at a depth of 0.0 Å for O and 0.2 Å for Be", "hse06_gap_eV": 9.59, "r2scan_rvv10_gap_without_spin_orbit_coupling_eV": 8.51, "spin_orbit_coupling_included": false, "bare_ionisation_energy_eV": 8.56, "bare_electron_affinity_eV": -1.03}, "film": {"formula": "RuTe2", "space_group": "Pa-3", "lattice_lengths_A": [6.417, 6.417, 6.417], "face": "(100)", "cells_in_the_ending": 1, "outer_planes_before_relaxing": "Te₂, Ru₂ at 0.8 Å, Te₂ at 1.6 Å", "on_the_relaxed_bare_face": "each element's outermost atom lies at a depth of 0.0 Å for Te and 1.0 Å for Ru", "note": "The lattice lengths are the unstrained crystal's, and the bare levels the strained film's.", "hse06_gap_eV": 0.7, "r2scan_rvv10_gap_without_spin_orbit_coupling_eV": 0.26, "spin_orbit_coupling_included": true, "bare_ionisation_energy_eV": 5.64, "bare_electron_affinity_eV": 4.94}, "fit": "1 cell of RuTe₂(100) on 2 of BeO(11-20), with [001] along [1-101], in 40.7 Å² and 138 atoms; the film is strained by +2.6% and −3.8% in the plane and +0.5% along its normal", "values": {"valence_offset_eV": 2.86, "conduction_offset_eV": -6.03, "work_of_separation_J_per_m2": 0.39, "shortest_distance_across_A": 2.9, "interface_dipole_eV": -0.06, "alignment": "straddling (type I), with the lower conduction edge in RuTe₂ and the higher valence edge in RuTe₂"}, "standard_errors": {}, "definitions": {"valence_offset_eV": "The film's valence edge less the substrate's.", "conduction_offset_eV": "The film's conduction edge less the substrate's.", "work_of_separation_J_per_m2": "The energy to part the interface into two relaxed slabs, with the film still strained.", "shortest_distance_across_A": "The shortest distance between an atom of the substrate and one of the film.", "interface_dipole_eV": "How far joining raises the film's levels against the substrate's, from where a common vacuum level puts them."}, "search": ["the learned potential PET-MAD, with D3's dispersion, relaxed 32 placings, and has a work of separation of 0.51 J/m² for this one", "BeO ends, before relaxing and in one cell of its face, in Be₂O₂, Be₂O₂ at 1.3 Å, Be₂O₂ at 2.7 Å", "RuTe₂ ends, before relaxing and in one cell of its face, in Te₂, Ru₂ at 0.8 Å, Te₂ at 1.6 Å"], "other_endings": [], "bonding": "shortest distance across 2.90 Å (Te–Be, the film's atom first); contacts within 1.17 times their covalent radii and 0.7 Å of both atoms' shortest: none", "structure": {"cell_A": [[4.366, 4.657, 0.0], [-4.366, 4.657, 0.0], [0.0, 0.0, 51.2]], "symbols": "Be Be O O Be Be O O Be Be O O Be Be O O Be Be O O Be Be O O Be Be O O Be Be O O Be Be O O Be Be O O Be Be O O Be Be O O Be Be O O Be Be O O Be Be O O Be Be O O Be Be O O Be Be O O Be Be O O Be Be O O Be Be O O Be Be O O Be Be O O Be Be O O Te Te Ru Ru Te Te Te Te Ru Ru Te Te Te Te Ru Ru Te Te Te Te Ru Ru Te Te Te Te Ru Ru Te Te Te Te Ru Ru Te Te Te Te Ru Ru Te Te", "substrate_atoms": 96, "positions_from_the_learned_potential_A": [[-0.11, 5.27, 6.78], [2.07, 4.05, 6.78], [-1.61, 5.41, 6.6], [0.57, 3.9, 6.6], [0.0, 7.75, 7.86], [-2.18, 6.23, 7.86], [2.72, 3.11, 7.9], [0.54, 1.55, 7.9], [-0.0, 5.43, 9.27], [2.18, 3.89, 9.27], [-1.65, 5.44, 9.25], [0.53, 3.88, 9.25], [-0.0, 7.76, 10.59], [-2.18, 6.21, 10.59], [2.72, 3.1, 10.59], [0.53, 1.55, 10.59], [-0.0, 5.43, 11.94], [2.18, 3.88, 11.94], [-1.65, 5.43, 11.94], [0.53, 3.88, 11.94], [-0.0, 7.76, 13.28], [-2.18, 6.21, 13.28], [2.72, 3.1, 13.28], [0.53, 1.55, 13.28], [-0.0, 5.43, 14.62], [2.18, 3.88, 14.62], [-1.65, 5.43, 14.62], [0.53, 3.88, 14.62], [-0.0, 7.76, 15.97], [-2.18, 6.21, 15.97], [2.72, 3.1, 15.97], [0.53, 1.55, 15.97], [-0.0, 5.43, 17.3], [2.18, 3.88, 17.3], [-1.65, 5.43, 17.31], [0.54, 3.88, 17.31], [-0.0, 7.76, 18.64], [-2.19, 6.22, 18.62], [2.72, 3.1, 18.65], [0.54, 1.55, 18.65], [-0.01, 5.42, 20.0], [2.19, 3.89, 20.03], [-1.65, 5.43, 20.01], [0.54, 3.88, 20.01], [-0.08, 7.65, 21.2], [-2.3, 6.39, 21.09], [2.76, 3.08, 21.31], [0.57, 1.59, 21.31], [-0.11, 0.61, 6.78], [-2.29, 4.05, 6.78], [2.76, 5.41, 6.6], [0.57, 8.56, 6.6], [0.0, 3.09, 7.86], [2.19, 6.23, 7.86], [-1.65, 3.11, 7.9], [0.54, 6.21, 7.9], [-0.0, 0.77, 9.27], [-2.19, 3.89, 9.27], [2.72, 5.44, 9.25], [0.53, 8.53, 9.25], [-0.0, 3.1, 10.59], [2.18, 6.21, 10.59], [-1.65, 3.1, 10.59], [0.53, 6.21, 10.59], [-0.0, 0.78, 11.94], [-2.18, 3.88, 11.94], [2.72, 5.43, 11.94], [0.53, 8.54, 11.94], [-0.0, 3.1, 13.28], [2.18, 6.21, 13.28], [-1.65, 3.1, 13.28], [0.53, 6.21, 13.28], [-0.0, 0.78, 14.62], [-2.18, 3.88, 14.62], [2.72, 5.43, 14.62], [0.53, 8.54, 14.62], [-0.0, 3.1, 15.97], [2.18, 6.21, 15.97], [-1.65, 3.1, 15.97], [0.53, 6.21, 15.97], [0.0, 0.78, 17.31], [-2.19, 3.88, 17.3], [2.72, 5.43, 17.3], [0.54, 8.54, 17.31], [-0.0, 3.1, 18.64], [2.18, 6.21, 18.61], [-1.65, 3.11, 18.65], [0.54, 6.21, 18.64], [0.01, 0.77, 20.04], [-2.19, 3.9, 20.01], [2.73, 5.42, 19.99], [0.54, 8.54, 20.02], [-0.08, 2.99, 21.19], [2.07, 6.37, 21.04], [-1.62, 3.06, 21.28], [0.57, 6.23, 21.26], [0.03, 2.39, 44.6], [3.25, 3.6, 44.53], [-2.14, 6.02, 43.58], [2.32, 5.91, 43.57], [0.06, 4.76, 42.97], [-3.17, 3.61, 42.97], [-0.98, 1.26, 41.3], [2.24, 2.45, 41.31], [0.04, 8.25, 40.5], [0.04, 3.58, 40.51], [1.1, 5.92, 39.69], [-2.15, 4.76, 39.67], [0.04, 2.44, 38.11], [3.28, 3.59, 38.1], [-2.14, 5.92, 37.28], [2.22, 5.92, 37.28], [0.04, 4.75, 36.45], [-3.2, 3.59, 36.46], [-1.01, 1.26, 34.88], [2.23, 2.42, 34.89], [0.04, 8.25, 34.06], [0.04, 3.59, 34.06], [1.1, 5.92, 33.24], [-2.15, 4.76, 33.22], [0.04, 2.44, 31.66], [3.28, 3.59, 31.65], [-2.14, 5.92, 30.83], [2.22, 5.92, 30.83], [0.04, 4.75, 30.0], [-3.2, 3.59, 30.01], [-1.01, 1.26, 28.43], [2.23, 2.43, 28.44], [0.04, 8.25, 27.62], [0.04, 3.61, 27.62], [1.07, 5.93, 26.82], [-2.15, 4.74, 26.79], [0.01, 2.43, 25.18], [3.25, 3.58, 25.17], [-2.14, 5.82, 24.51], [2.13, 5.93, 24.55], [0.08, 4.76, 23.51], [-3.21, 3.6, 23.61]], "relaxed_positions_A": [[-0.11, 5.27, 6.78], [2.07, 4.05, 6.78], [-1.61, 5.41, 6.6], [0.57, 3.9, 6.6], [0.0, 7.75, 7.86], [-2.18, 6.23, 7.86], [2.72, 3.11, 7.9], [0.54, 1.55, 7.9], [-0.0, 5.43, 9.27], [2.18, 3.89, 9.27], [-1.65, 5.44, 9.25], [0.53, 3.88, 9.25], [-0.0, 7.76, 10.59], [-2.18, 6.21, 10.59], [2.72, 3.1, 10.59], [0.53, 1.55, 10.59], [-0.0, 5.43, 11.94], [2.18, 3.88, 11.94], [-1.65, 5.43, 11.94], [0.53, 3.88, 11.94], [-0.0, 7.76, 13.28], [-2.18, 6.21, 13.28], [2.72, 3.1, 13.28], [0.53, 1.55, 13.28], [-0.0, 5.43, 14.62], [2.18, 3.88, 14.62], [-1.65, 5.43, 14.62], [0.53, 3.88, 14.62], [-0.0, 7.76, 15.97], [-2.18, 6.21, 15.97], [2.72, 3.1, 15.97], [0.53, 1.55, 15.97], [0.0, 5.43, 17.31], [2.19, 3.88, 17.31], [-1.65, 5.43, 17.31], [0.54, 3.88, 17.31], [0.0, 7.76, 18.65], [-2.18, 6.22, 18.64], [2.72, 3.11, 18.66], [0.54, 1.55, 18.66], [0.01, 5.43, 20.02], [2.2, 3.89, 20.05], [-1.64, 5.44, 20.01], [0.54, 3.89, 20.02], [-0.08, 7.65, 21.21], [-2.28, 6.38, 21.13], [2.76, 3.09, 21.33], [0.58, 1.59, 21.33], [-0.11, 0.61, 6.78], [-2.29, 4.05, 6.78], [2.76, 5.41, 6.6], [0.57, 8.56, 6.6], [0.0, 3.09, 7.86], [2.19, 6.23, 7.86], [-1.65, 3.11, 7.9], [0.54, 6.21, 7.9], [-0.0, 0.77, 9.27], [-2.19, 3.89, 9.27], [2.72, 5.44, 9.25], [0.53, 8.53, 9.25], [-0.0, 3.1, 10.59], [2.18, 6.21, 10.59], [-1.65, 3.1, 10.59], [0.53, 6.21, 10.59], [-0.0, 0.78, 11.94], [-2.18, 3.88, 11.94], [2.72, 5.43, 11.94], [0.53, 8.54, 11.94], [-0.0, 3.1, 13.28], [2.18, 6.21, 13.28], [-1.65, 3.1, 13.28], [0.53, 6.21, 13.28], [-0.0, 0.78, 14.62], [-2.18, 3.88, 14.62], [2.72, 5.43, 14.62], [0.53, 8.54, 14.62], [-0.0, 3.1, 15.97], [2.18, 6.21, 15.97], [-1.65, 3.1, 15.97], [0.53, 6.21, 15.97], [0.0, 0.78, 17.32], [-2.18, 3.88, 17.31], [2.72, 5.43, 17.31], [0.54, 8.54, 17.31], [0.0, 3.11, 18.65], [2.19, 6.21, 18.62], [-1.65, 3.11, 18.65], [0.54, 6.21, 18.64], [0.02, 0.78, 20.06], [-2.18, 3.9, 20.04], [2.73, 5.43, 20.0], [0.54, 8.55, 20.02], [-0.08, 2.98, 21.19], [2.08, 6.37, 21.08], [-1.61, 3.06, 21.29], [0.58, 6.25, 21.26], [-0.07, 2.32, 44.79], [3.15, 3.54, 44.73], [-2.24, 5.96, 43.77], [2.21, 5.85, 43.76], [-0.04, 4.7, 43.17], [-3.28, 3.54, 43.17], [-1.08, 1.2, 41.49], [2.14, 2.39, 41.5], [-0.06, 8.19, 40.69], [-0.06, 3.52, 40.7], [1.0, 5.86, 39.88], [-2.25, 4.7, 39.87], [-0.06, 2.37, 38.31], [3.18, 3.53, 38.29], [-2.25, 5.86, 37.47], [2.12, 5.86, 37.47], [-0.06, 4.69, 36.64], [-3.3, 3.53, 36.65], [-1.12, 1.2, 35.07], [2.13, 2.36, 35.08], [-0.06, 8.19, 34.25], [-0.06, 3.53, 34.25], [1.0, 5.86, 33.43], [-2.25, 4.7, 33.42], [-0.06, 2.37, 31.86], [3.18, 3.53, 31.84], [-2.25, 5.86, 31.03], [2.12, 5.86, 31.02], [-0.06, 4.69, 30.2], [-3.3, 3.53, 30.21], [-1.12, 1.2, 28.63], [2.12, 2.36, 28.64], [-0.07, 8.19, 27.8], [-0.06, 3.54, 27.8], [0.97, 5.87, 27.0], [-2.27, 4.69, 26.98], [-0.09, 2.37, 25.39], [3.14, 3.53, 25.37], [-2.26, 5.78, 24.7], [2.05, 5.86, 24.73], [-0.02, 4.71, 23.74], [-3.29, 3.56, 23.81]], "largest_force_eV_per_A": 0.063}, "run_times": ["structure search with the learned potential PET-MAD and D3 (138 atoms): 284 s on 16 vCPUs (AMD EPYC).", "r²SCAN+rVV10 potentials and edges of a bulk crystal in our DFT code, 2 runs (4 to 12 atoms): 3 to 9 s each on 16 vCPUs (AMD EPYC).", "HSE06 band edges of a bulk crystal in our DFT code, 2 runs (4 to 12 atoms): 4 to 16 s each on 16 vCPUs (AMD EPYC, Intel Xeon).", "r²SCAN+rVV10 relaxation of a slab in our DFT code, 3 runs (42 to 138 atoms): 90 to 777 s each on 16 vCPUs (AMD EPYC, Intel Xeon).", "r²SCAN+rVV10 single point of a slab in our DFT code, 3 runs (42 to 138 atoms): 29 to 188 s each on 16 vCPUs (AMD EPYC)."]}